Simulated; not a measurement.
{"material": "amorphous Si₃₉Ta₃₈Al₁₇Y₆ oxynitride with 17% N", "family": "silicate, aluminate and oxynitride glasses", "design": {"Al": 17, "Mg": 0, "Sr": 0, "La": 0, "Y": 6, "Sc": 0, "Ta": 38, "Ti": 0, "nitrogen": 17}, "nominal_atomic_percent": {"Si": 13.39, "Ta": 13.05, "Al": 5.84, "Y": 2.06, "O": 54.5, "N": 11.16}, "method": "One small cell of this glass, which a learned potential quenched from the melt. r²SCAN in the DFT code relaxed the atoms without spin, in a cell whose volume the potential had set, and HSE06 was run on the result. A gap lies between a cell's highest filled and lowest empty levels at Γ, so tail and defect states count. The formation energy is from the elements' crystals and O₂ and N₂ molecules, with no correction. The quench is many orders of magnitude faster than any real melt's, and the glass has no hydrogen or pores, so a deposited film may be denser or lighter. This composition may crystallise, unmix or lose nitrogen when it is really melted.", "check_against_measurements": "None of these values has been checked against measurements.", "atoms_in_the_cell": {"Al": 5, "N": 9, "O": 44, "Si": 11, "Ta": 10, "Y": 2}, "shows_crystalline_order": false, "formation_energy_ev_per_atom": -2.664, "r2scan_gap_ev": 2.833, "hse06_gap_ev": 3.737, "relaxation": {"converged": true, "steps": 10, "energy_change_ev": -0.315, "largest_force_left_ev_per_angstrom": 0.044}, "structure_from_the_learned_potential": {"cubic_cell_side_angstrom": 10.496, "positions_angstrom": {"Al": [[9.565, 3.803, 3.921], [7.798, 8.611, 4.475], [9.056, 8.516, 6.975], [7.637, 5.844, 7.585], [4.443, 0.971, 4.847]], "N": [[6.25, 0.14, 8.615], [2.346, 8.134, 7.087], [9.173, 7.565, 0.354], [10.02, 5.111, 0.648], [0.805, 8.179, 4.06], [1.152, 7.218, 9.656], [3.234, 4.988, 6.252], [3.943, 2.272, 8.59], [9.761, 5.639, 3.48]], "O": [[1.897, 0.462, 8.425], [9.067, 7.631, 5.42], [5.236, 0.99, 3.315], [3.17, 5.234, 0.916], [6.983, 5.96, 1.977], [4.997, 8.561, 7.163], [3.031, 8.945, 9.924], [9.279, 2.604, 10.159], [6.239, 8.087, 4.117], [8.784, 7.159, 8.083], [7.934, 3.3, 4.341], [0.639, 0.557, 4.373], [0.708, 6.126, 5.681], [4.233, 2.839, 1.67], [5.61, 4.762, 4.733], [10.277, 9.543, 9.488], [5.576, 9.139, 0.271], [6.863, 2.813, 9.115], [0.002, 9.525, 7.006], [9.762, 2.829, 2.453], [0.567, 5.109, 8.179], [10.247, 9.939, 1.543], [3.57, 4.752, 3.429], [3.832, 2.602, 5.031], [1.544, 2.682, 7.381], [5.926, 6.15, 7.452], [3.681, 0.172, 1.388], [5.445, 0.554, 6.298], [1.519, 2.596, 10.063], [8.017, 10.063, 0.184], [0.231, 3.472, 5.292], [8.626, 10.182, 4.33], [7.947, 5.145, 6.055], [8.797, 8.083, 2.961], [3.783, 7.251, 4.956], [9.009, 2.353, 7.551], [6.229, 3.103, 6.488], [7.483, 9.219, 6.555], [3.728, 6.415, 8.858], [3.219, 10.186, 4.936], [6.002, 1.152, 0.718], [1.686, 3.451, 2.1], [8.432, 4.783, 8.795], [3.751, 7.823, 1.499]], "Si": [[6.509, 10.408, 10.283], [10.272, 6.836, 4.565], [2.293, 2.05, 8.737], [9.394, 9.251, 0.299], [6.059, 9.755, 7.164], [8.449, 3.101, 8.86], [6.994, 4.034, 5.394], [4.04, 4.177, 4.954], [4.819, 1.322, 1.818], [4.023, 9.26, 0.696], [3.169, 3.996, 2.005]], "Ta": [[5.628, 1.981, 7.939], [1.298, 4.527, 6.565], [0.139, 3.275, 0.877], [2.438, 8.541, 5.213], [8.762, 6.405, 1.917], [1.413, 9.12, 8.522], [10.221, 9.775, 3.432], [9.973, 6.194, 9.527], [4.222, 6.763, 7.006], [2.85, 6.832, 10.403]], "Y": [[0.007, 1.338, 6.378], [5.196, 6.647, 3.154]]}}, "structure_relaxed_by_dft": {"cubic_cell_side_angstrom": 10.496, "positions_angstrom": {"Al": [[9.571, 3.815, 3.929], [7.772, 8.593, 4.477], [9.041, 8.467, 6.948], [7.658, 5.805, 7.596], [4.443, 0.935, 4.836]], "N": [[6.256, 0.13, 8.602], [2.359, 8.109, 7.116], [9.198, 7.561, 0.312], [10.006, 5.086, 0.646], [0.764, 8.25, 4.105], [1.187, 7.233, 9.678], [3.274, 4.967, 6.261], [3.954, 2.26, 8.587], [9.749, 5.646, 3.491]], "O": [[1.912, 0.465, 8.332], [9.036, 7.586, 5.397], [5.221, 0.944, 3.29], [3.237, 5.28, 0.938], [6.997, 5.979, 2.026], [5.016, 8.524, 7.166], [3.043, 8.936, 9.888], [9.238, 2.59, 10.175], [6.206, 8.078, 4.112], [8.785, 7.131, 8.069], [7.938, 3.293, 4.32], [0.622, 0.65, 4.372], [0.776, 6.161, 5.645], [4.231, 2.847, 1.676], [5.62, 4.753, 4.7], [10.372, 9.599, 9.575], [5.559, 9.146, 0.261], [6.826, 2.843, 9.108], [10.475, 9.481, 7.061], [9.779, 2.806, 2.464], [0.604, 5.177, 8.153], [10.202, 9.954, 1.58], [3.542, 4.738, 3.441], [3.84, 2.574, 5.013], [1.556, 2.729, 7.383], [5.923, 6.087, 7.424], [3.665, 0.213, 1.331], [5.467, 0.528, 6.276], [1.493, 2.538, 10.04], [8.01, 10.039, 0.152], [0.225, 3.503, 5.317], [8.633, 10.148, 4.399], [7.942, 5.113, 6.068], [8.731, 8.099, 2.925], [3.766, 7.256, 4.987], [8.981, 2.325, 7.566], [6.211, 3.084, 6.446], [7.473, 9.181, 6.536], [3.758, 6.419, 8.865], [3.213, 10.15, 4.962], [6.012, 1.151, 0.709], [1.672, 3.522, 2.024], [8.464, 4.762, 8.816], [3.717, 7.886, 1.511]], "Si": [[6.501, 10.403, 10.269], [10.288, 6.847, 4.557], [2.3, 2.058, 8.722], [9.404, 9.263, 0.32], [6.065, 9.744, 7.159], [8.424, 3.076, 8.871], [6.996, 4.018, 5.378], [4.059, 4.152, 4.943], [4.819, 1.333, 1.8], [4.009, 9.29, 0.678], [3.165, 4.015, 1.998]], "Ta": [[5.634, 1.98, 7.92], [1.325, 4.564, 6.56], [0.1, 3.235, 0.873], [2.416, 8.516, 5.251], [8.757, 6.446, 1.962], [1.407, 9.14, 8.526], [10.215, 9.851, 3.477], [9.974, 6.186, 9.574], [4.241, 6.75, 7.034], [2.866, 6.857, 10.411]], "Y": [[0.03, 1.392, 6.424], [5.189, 6.64, 3.135]]}}, "run_times": ["a learned potential's quench at 7 K/ps in LAMMPS, 4 melts to a run, 4 runs (399 atoms): 3,932 to 4,155 s each on 4 vCPUs (AMD EPYC).", "a learned potential's quench of 6 small cells in LAMMPS (81 atoms): 224 s on 4 vCPUs (AMD EPYC).", "r²SCAN relaxation, 6 runs (79 to 82 atoms): 42 to 120 s each on 16 vCPUs (AMD EPYC, Intel Xeon).", "r²SCAN single point, 6 runs (79 to 82 atoms): 9 to 17 s each on 16 vCPUs (AMD EPYC, Intel Xeon).", "HSE06 single point, 6 runs (79 to 82 atoms): 14 to 33 s each on 16 vCPUs (AMD EPYC, Intel Xeon)."]}